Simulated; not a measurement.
{"series": "Pairs of an interstitial H with a defect on a site of O in orthorhombic Si2N2O, at the charge -2", "what_changes": "the partner", "about": "These values are gathered from the members' own records, and the series may have further members that aren't given here. A pair of members is compared in the methods that have both. The methods disagree on it if two put it in opposite orders, each by more than any stated margin, and it's otherwise too close to tell if one is within that margin. Signs are counted likewise. A percentage is null where the mean size is within the margin. Agreement between methods doesn't show that they're right.", "quantities": [{"quantity": "the relaxation volume with the Fermi level tied to the valence band's edge, in Å³", "methods_and_checks": ["Plane-wave PAW DFT, from supercells' stresses, with each method on its own lattice. Against measurements, and as a share of their mean size, HSE06 missed the volumes of 12 dopants in Si, Ge, GaAs and diamond by 20% on average, the pressure shifts of 16 levels in Si, Ge, GaAs and InP by 19%, and the traceless dipoles of 6 defects in Si and diamond by 26%, with every clear sign right. Most of those levels' shifts are largely the band's own. No other host was checked, and so no oxide or nitride."], "members": [{"member": "F on a site of O", "HSE06": 2.6, "DD-r²SCAN": 3.2, "r²SCAN": 4.8}, {"member": "N on a site of O", "note": "In the search this pair lay above its separated parts at every Fermi level, so it isn't bound, and would last only while they can't move.", "HSE06": 10.5, "DD-r²SCAN": 11.3, "r²SCAN": 12.7, "HSEsol": 10.9}, {"member": "a vacancy of O", "HSE06": 0.7, "DD-r²SCAN": 1.4, "r²SCAN": 2.9}], "agreement": {"margin": 0.7, "all methods": {"on_each_member's_sign": {"agree": 2, "disagree": 0, "too_close_to_tell": 1}, "on_each_pair's_order": {"agree": 3, "disagree": 0}}, "DD-r²SCAN against HSE06": {"on_each_member's_sign": {"agree": 2, "disagree": 0, "too_close_to_tell": 1}, "on_each_pair's_order": {"agree": 3, "disagree": 0}, "mean_difference": 0.7, "mean_absolute_difference_as_percent_of_the_mean_size": 15.2, "mean_absolute_difference_in_changes_between_members_as_percent_of_their_mean_size": 2.0}, "r²SCAN against HSE06": {"on_each_member's_sign": {"agree": 2, "disagree": 0, "too_close_to_tell": 1}, "on_each_pair's_order": {"agree": 3, "disagree": 0}, "mean_difference": 2.2, "mean_absolute_difference_as_percent_of_the_mean_size": 47.8, "mean_absolute_difference_in_changes_between_members_as_percent_of_their_mean_size": 0.0}}}]}